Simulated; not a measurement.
{"material": "R3m NiS(10-11) on R-3 MnTiO₃(01-12)", "family": "metals on semiconductors and insulators", "design": {"substrate": "MnTiO3", "film": "NiS", "fit": 1}, "method": "One abrupt interface between two stoichiometric slabs in vacuum, at 0 K, with the film strained to the substrate. Indices are on the axes of each space group's standard setting. Each crystal was relaxed beforehand in r²SCAN+rVV10 in VASP. The learned potential PET-MAD ranked its faces and endings, and with D3 chose the arrangement, and but for magnetic metals and some other magnets set the film's thinning and inner displacements and each slab's far face, which DFT holds as they are. r²SCAN+rVV10 in our DFT code (PAW, 480 eV, dipole correction) relaxed up to 6 Å on each side of the interface, and the same atoms of each slab alone, for up to three pairs of endings. The values are those of the pair with the highest work of separation less the cost of its two cuts, which is the potential's less what the bare slabs gain in DFT. That pair's bare film is then compared, by its shape, with a table, made once beforehand, of the substrates that this library's calculations relaxed for the same cut of its face. Here the most like of them lies clearly above the lowest in a cell that tiles this one, of those with no more paired anions. So the film is also started from that lowest slab, strained to fit, and relaxed and run in the same way as the search's. It ends 0.32 J/m² lower, so the work of separation, the film's bare levels and the dipole are that film's. Band edges are those of the unstrained bulk crystals in HSE06, plus any spin–orbit shift, lined up by the atoms' potentials in each slab's middle, and followed to the interface along any field there.", "check_against_measurements": {"summary": "The barriers were compared with published measurements on 249 pairs, whatever face was measured and with a pair's two barriers related by its measured gap, and were 0.45 eV off for electrons and 0.53 for holes (root mean square), with the largest misses on wide gaps. Their differences between two substrates under one metal beat predicting none, though for electrons only narrowly without the gaps of over 5 eV, but those between two metals on one substrate didn't: they were 0.44 eV off against 0.38, though 70% of those measured at 0.2 eV or more had the right sign. The works were compared with those of 62 pairs, mostly from liquid drops on ceramics or glass and then raised by 28% (the median by which the solid metals' calculated surface energies exceed their liquids' measured surface tensions), and were 0.76 J/m² too high on average, most of all on nitrides, SiC and diamond, and their differences were worse than predicting none (1.04 against 0.54 J/m²). The dipole is unchecked. Where two metals' barriers were calculated to differ by 0.65 eV or more, the measured difference was typically a third of that, so a ranking of metals is the calculation's, and may not hold in real contacts. The 25 electron barriers that were calculated at 0.6 eV or less, with 1.5 eV or more for holes, were 0.5 eV too low on average. About a fifth of the library was added after this comparison: most of its magnets, ordered alloys and semimetals, every crystal of over 24 atoms, and those with Pr, Nd or a noble gas. Eleven electron barriers with those metals, seven of them Cr's, were then 0.77 eV off, or 0.43 without Cr on BN, which was 2.2 eV too low. Three more were stopped unfinished.", "properties": {"electron barrier": {"bar": "missed, with an error in a change of substrate of 0.63 eV, against a bar of 0.40 and 1.31 for predicting no change", "least_change_taken_as_resolved": "0.65 eV"}, "hole barrier": {"bar": "missed, with an error in a change of substrate of 0.80 eV, against a bar of 0.40 and 1.71 for predicting no change", "least_change_taken_as_resolved": "0.8 eV"}}, "failed": {"a barrier's change between two metals on one substrate": "an error of 0.44 eV, against a bar of 0.40 and 0.38 for predicting no change", "work of separation": "an error in a change of 1.04 J/m², against a bar of 0.45 and 0.54 for predicting no change"}}, "known_limit": "Against measurements of liquid metals on crystals with a gap, this method's works of separation did worse than predicting no change. They are those of ideal, clean faces, and can be many times the measured ones, above all on diamond, SiC and nitrides. Our DFT code often warns that a k-mesh, which is shifted off Γ, lacks the crystal's symmetry. For 107 bulk crystals with that warning, the HSE06 gaps were within 0.1 eV of VASP's. Its effect on the slabs is untested.", "warnings": ["HSE06 can miss a magnet's gap by over 1 eV. It makes those of iron(III)'s and chromium(III)'s oxides too wide, and those of manganese(II)'s compounds too narrow.", "Nothing tests how far the two crystals would react in time, or whether this interface could be grown. Other faces, endings or oxygen contents can give very different values."], "caution": "Some of these results are doubtful; see the notes after them.", "substrate": {"formula": "MnTiO3", "space_group": "R-3", "lattice_lengths_A": [5.113, 5.113, 14.144], "face": "(01-12)", "cells_in_the_ending": 1, "outer_planes_before_relaxing": "O₂, MnTi at 0.4 Å, O₂ at 1.2 Å, MnTiO at 2.1 Å", "on_the_relaxed_bare_face": "each element's outermost atom lies at a depth of 0.0 Å for O, 0.4 Å for Mn and 0.6 Å for Ti", "space_group_note": "The group is that without the spins. The cell was relaxed in a magnetic order of lower symmetry.", "hse06_gap_eV": 3.33, "r2scan_rvv10_gap_without_spin_orbit_coupling_eV": 1.86, "spin_orbit_coupling_included": false, "bare_ionisation_energy_eV": 5.98, "bare_electron_affinity_eV": 2.65}, "film": {"formula": "NiS", "space_group": "R3m", "lattice_lengths_A": [9.471, 9.471, 3.118], "face": "(10-11)", "cells_in_the_ending": 1, "outer_planes_before_relaxing": "S, Ni at 0.4 Å, Ni₂ at 1.1 Å, S₂ at 1.9 Å", "on_the_relaxed_bare_face": "each element's outermost atom lies at a depth of 0.0 Å for S and 1.3 Å for Ni", "note": "The lattice lengths are the unstrained crystal's, and the bare levels the strained film's.", "bare_work_function_eV": 5.47}, "fit": "2 cells of NiS(10-11) on 2 of MnTiO₃(01-12), with [01-1-1] along [01-1-1], in 56.9 Å² and 148 atoms; the film is strained by +4.6% and −1.9% in the plane and −0.9% along its normal", "values": {"electron_barrier_eV": 1.76, "hole_barrier_eV": 1.57, "work_of_separation_J_per_m2": 0.73, "shortest_distance_across_A": 1.92, "interface_dipole_eV": 1.05}, "standard_errors": {}, "definitions": {"electron_barrier_eV": "The substrate's conduction edge less the Fermi level.", "hole_barrier_eV": "The Fermi level less the substrate's valence edge.", "work_of_separation_J_per_m2": "The energy to part the interface into two relaxed slabs, with the film still strained.", "shortest_distance_across_A": "The shortest distance between an atom of the substrate and one of the film.", "interface_dipole_eV": "How far joining raises the film's levels against the substrate's, from where a common vacuum level puts them."}, "search": ["the learned potential PET-MAD, with D3's dispersion, relaxed 32 placings, and has a work of separation of 0.97 J/m² for this one, against its own bare slabs", "MnTiO₃ ends, before relaxing and in one cell of its face, in O₂, MnTi at 0.4 Å, O₂ at 1.2 Å, MnTiO at 2.1 Å", "NiS ends, before relaxing and in one cell of its face, in S, Ni at 0.4 Å, Ni₂ at 1.1 Å, S₂ at 1.9 Å", "the potential has no spin, and was given Mg in place of Mn"], "other_endings": [], "bonding": "shortest distance across 1.92 Å (Ni–O, the film's atom first); contacts within 1.17 times their covalent radii and 0.7 Å of both atoms' shortest: Ni–O 3.5 per nm² at 1.92–2.00 Å, S–Mn 1.8 per nm² at 2.38 Å, S–Ti 1.8 per nm² at 2.39 Å", "magnetism": ["bulk MnTiO₃ is antiferromagnetic, with 4.4 µB on Mn, which came lowest from 8 collinear starts in VASP's r²SCAN before it was relaxed, though another nearly ties with it; longer and non-collinear orders weren't tried, and the real crystal's may differ", "in our DFT code's spheres, which differ from VASP's, its magnetic atoms nearest the interface have 3.8 to 3.9 µB on Mn, against 3.9 µB on Mn at the bare face; inside the slab they have 4.0 µB on Mn", "MnTiO₃'s cells are counted as magnetic ones, and its slab's moments needn't cancel", "with spins started as in the bulk, the joined cell has −3.5 µB, and its parts 0.0"], "moments_of_the_structures_atoms_bohr_magnetons": [0.01, -0.01, -3.87, -0.08, 0.01, 0.01, -0.02, 3.96, 0.0, -0.02, -0.0, 0.0, -3.93, -0.02, 0.0, -0.0, 0.01, 4.03, -0.0, 0.0, -0.0, 0.0, -4.04, -0.02, 0.0, -0.0, 0.02, 4.04, -0.0, 0.0, -0.01, 0.01, -4.01, -0.01, 0.0, -0.0, 0.01, 3.97, -0.0, 0.0, -0.0, -0.0, -3.96, -0.0, -0.01, -0.01, 0.05, 3.88, -0.02, 0.0, 0.01, -0.01, -3.87, -0.08, 0.01, 0.01, -0.02, 3.96, 0.0, -0.02, -0.0, 0.0, -3.93, -0.02, 0.0, -0.0, 0.01, 4.03, -0.0, 0.0, -0.0, 0.0, -4.04, -0.02, 0.0, -0.0, 0.02, 4.04, -0.0, 0.0, -0.0, 0.0, -4.02, -0.01, 0.0, -0.0, 0.01, 3.99, -0.0, 0.0, 0.01, -0.01, -4.01, 0.01, -0.0, -0.01, 0.07, 3.81, 0.0, -0.05, 0.01, 0.01, 0.03, 0.02, 0.11, -0.01, -0.03, -0.03, -0.35, -0.41, -0.14, 0.01, 0.01, 0.01, 0.24, 0.19, 0.45, -0.04, -0.01, -0.04, -0.26, -0.19, -0.87, -0.07, 0.02, 0.02, 0.04, 0.03, 0.07, -0.01, -0.03, -0.02, -0.2, -0.31, -0.12, 0.0, 0.02, 0.01, 0.24, 0.11, 0.46, 0.0, -0.03, -0.04, -0.29, -0.62, -0.71, -0.09], "structure": {"cell_A": [[0.0, 5.563, 0.0], [-10.226, 0.0, 0.0], [0.0, 0.0, 43.2]], "symbols": "O O Mn Ti O O Ti Mn O O O O Mn Ti O O Ti Mn O O O O Mn Ti O O Ti Mn O O O O Mn Ti O O Ti Mn O O O O Mn Ti O O Ti Mn O O O O Mn Ti O O Ti Mn O O O O Mn Ti O O Ti Mn O O O O Mn Ti O O Ti Mn O O O O Mn Ti O O Ti Mn O O O O Mn Ti O O Ti Mn O O S S Ni Ni Ni S S S Ni Ni Ni S S S Ni Ni Ni S S S Ni Ni Ni S S S Ni Ni Ni S S S Ni Ni Ni S S S Ni Ni Ni S S S Ni Ni Ni S", "substrate_atoms": 100, "positions_from_the_learned_potential_A": [[-0.75, 4.11, 7.06], [-1.63, 1.23, 7.15], [-2.43, 3.13, 7.46], [-5.33, 0.19, 7.57], [-4.04, 1.78, 8.01], [-3.52, 4.75, 8.15], [-2.69, 0.68, 8.86], [-5.06, 3.32, 8.88], [-0.88, 5.51, 9.27], [-1.84, 2.63, 9.36], [-3.28, 0.79, 10.63], [-4.24, 3.55, 10.75], [-5.12, 5.55, 11.08], [-2.55, 2.76, 11.05], [-1.56, 4.17, 11.74], [-1.0, 1.63, 11.85], [-5.11, 3.06, 12.56], [-2.56, 0.21, 12.61], [-3.43, 2.26, 12.85], [-4.43, 4.98, 13.02], [-0.68, 3.17, 14.32], [-1.68, 0.33, 14.49], [-2.56, 2.38, 14.74], [-5.11, 5.09, 14.78], [-4.11, 0.96, 15.49], [-3.56, 3.98, 15.6], [-2.56, 5.41, 16.32], [-5.11, 2.56, 16.36], [-0.88, 4.61, 16.6], [-1.88, 1.76, 16.78], [-3.24, 5.52, 18.07], [-4.24, 2.68, 18.24], [-5.11, 4.72, 18.49], [-2.56, 1.88, 18.53], [-1.54, 3.32, 19.2], [-0.99, 0.74, 19.32], [-5.12, 2.15, 20.01], [-2.55, 4.94, 20.01], [-3.42, 1.38, 20.32], [-4.39, 4.13, 20.42], [-0.7, 2.33, 21.74], [-1.68, 4.97, 21.83], [-2.56, 1.6, 22.16], [-4.96, 4.22, 22.18], [-4.14, 0.17, 22.85], [-3.63, 3.12, 22.97], [-2.43, 4.8, 23.65], [-5.16, 1.78, 23.6], [-0.99, 3.7, 24.08], [-1.81, 0.88, 23.97], [-5.86, 4.11, 7.06], [-6.74, 1.23, 7.15], [-7.54, 3.13, 7.46], [-0.22, 0.19, 7.57], [-9.16, 1.78, 8.01], [-8.64, 4.75, 8.15], [-7.8, 0.68, 8.86], [-10.17, 3.32, 8.88], [-5.99, 5.51, 9.27], [-6.96, 2.63, 9.36], [-8.39, 0.79, 10.63], [-9.36, 3.55, 10.75], [-0.0, 5.55, 11.08], [-7.67, 2.76, 11.05], [-6.67, 4.17, 11.74], [-6.11, 1.63, 11.85], [0.0, 3.06, 12.56], [-7.67, 0.21, 12.61], [-8.55, 2.26, 12.85], [-9.55, 4.98, 13.02], [-5.79, 3.17, 14.32], [-6.79, 0.33, 14.49], [-7.67, 2.38, 14.74], [0.0, 5.09, 14.78], [-9.23, 0.96, 15.49], [-8.67, 3.98, 15.6], [-7.67, 5.41, 16.32], [0.0, 2.56, 16.36], [-5.99, 4.61, 16.6], [-6.99, 1.76, 16.78], [-8.35, 5.52, 18.07], [-9.35, 2.68, 18.24], [0.0, 4.72, 18.49], [-7.67, 1.88, 18.53], [-6.66, 3.31, 19.19], [-6.11, 0.73, 19.3], [-0.0, 2.17, 20.02], [-7.66, 4.94, 19.99], [-8.54, 1.39, 20.33], [-9.51, 4.16, 20.45], [-5.85, 2.28, 21.7], [-6.8, 4.98, 21.81], [-7.71, 1.56, 22.2], [-10.16, 4.28, 22.17], [-9.24, 0.16, 22.9], [-8.72, 3.15, 23.0], [-7.49, 4.61, 23.48], [-0.08, 1.81, 23.66], [-6.07, 3.62, 23.91], [-6.83, 0.77, 24.05], [-5.03, 3.19, 36.07], [-3.16, 0.66, 36.14], [-1.68, 5.07, 35.13], [-3.2, 2.58, 35.14], [-4.22, 4.82, 34.71], [-1.11, 3.07, 34.39], [-4.27, 3.04, 33.23], [-2.64, 0.18, 33.22], [-0.95, 4.46, 32.54], [-2.28, 2.29, 32.54], [-3.36, 4.34, 31.66], [-5.3, 5.4, 31.38], [-3.26, 2.39, 30.42], [-1.54, 5.24, 30.42], [-5.06, 1.14, 29.57], [-1.27, 1.76, 29.62], [-2.43, 3.84, 28.9], [-4.41, 4.82, 28.59], [-2.47, 2.05, 27.42], [-0.76, 4.78, 27.46], [-4.19, 0.71, 26.99], [-0.48, 1.34, 27.02], [-1.72, 3.47, 25.96], [-3.66, 4.55, 25.74], [-10.15, 0.41, 36.07], [-8.27, 3.44, 36.14], [-6.8, 2.29, 35.13], [-8.32, 5.36, 35.14], [-9.34, 2.04, 34.71], [-6.22, 0.29, 34.39], [-9.39, 0.26, 33.23], [-7.75, 2.96, 33.22], [-6.07, 1.68, 32.54], [-7.39, 5.07, 32.54], [-8.47, 1.56, 31.66], [-0.18, 2.62, 31.38], [-8.37, 5.19, 30.41], [-6.63, 2.45, 30.38], [-10.18, 3.95, 29.6], [-6.4, 4.54, 29.62], [-7.52, 1.05, 28.87], [-9.48, 2.06, 28.66], [-7.55, 4.76, 27.44], [-5.88, 1.98, 27.3], [-9.33, 3.49, 27.05], [-5.55, 4.12, 26.83], [-7.1, 0.67, 25.95], [-8.98, 1.77, 25.77]], "relaxed_positions_A": [[-0.75, 4.11, 7.06], [-1.63, 1.23, 7.15], [-2.43, 3.13, 7.46], [-5.33, 0.19, 7.57], [-4.04, 1.78, 8.01], [-3.52, 4.75, 8.15], [-2.69, 0.68, 8.86], [-5.06, 3.32, 8.88], [-0.88, 5.51, 9.27], [-1.84, 2.63, 9.36], [-3.28, 0.79, 10.63], [-4.24, 3.55, 10.75], [-5.12, 5.55, 11.08], [-2.55, 2.76, 11.05], [-1.56, 4.17, 11.74], [-1.0, 1.63, 11.85], [-5.11, 3.06, 12.56], [-2.56, 0.21, 12.61], [-3.43, 2.26, 12.85], [-4.43, 4.98, 13.02], [-0.68, 3.17, 14.32], [-1.68, 0.33, 14.49], [-2.56, 2.38, 14.74], [-5.11, 5.09, 14.78], [-4.11, 0.96, 15.49], [-3.56, 3.98, 15.6], [-2.56, 5.41, 16.32], [-5.11, 2.56, 16.36], [-0.88, 4.61, 16.6], [-1.88, 1.76, 16.78], [-3.24, 5.52, 18.07], [-4.24, 2.68, 18.24], [-5.11, 4.72, 18.49], [-2.56, 1.88, 18.53], [-1.55, 3.3, 19.22], [-0.99, 0.77, 19.34], [-5.12, 2.18, 20.04], [-2.55, 4.91, 20.07], [-3.42, 1.4, 20.34], [-4.42, 4.1, 20.49], [-0.66, 2.32, 21.79], [-1.67, 4.97, 21.9], [-2.55, 1.63, 22.2], [-5.0, 4.2, 22.26], [-4.15, 0.16, 22.88], [-3.6, 3.15, 23.07], [-2.45, 4.78, 23.72], [-5.12, 1.76, 23.77], [-0.96, 3.72, 24.11], [-1.85, 0.9, 24.07], [-5.86, 4.11, 7.06], [-6.74, 1.23, 7.15], [-7.54, 3.13, 7.46], [-0.22, 0.19, 7.57], [-9.16, 1.78, 8.01], [-8.64, 4.75, 8.15], [-7.8, 0.68, 8.86], [-10.17, 3.32, 8.88], [-5.99, 5.51, 9.27], [-6.96, 2.63, 9.36], [-8.39, 0.79, 10.63], [-9.36, 3.55, 10.75], [-0.0, 5.55, 11.08], [-7.67, 2.76, 11.05], [-6.67, 4.17, 11.74], [-6.11, 1.63, 11.85], [0.0, 3.06, 12.56], [-7.67, 0.21, 12.61], [-8.55, 2.26, 12.85], [-9.55, 4.98, 13.02], [-5.79, 3.17, 14.32], [-6.79, 0.33, 14.49], [-7.67, 2.38, 14.74], [0.0, 5.09, 14.78], [-9.23, 0.96, 15.49], [-8.67, 3.98, 15.6], [-7.67, 5.41, 16.32], [0.0, 2.56, 16.36], [-5.99, 4.61, 16.6], [-6.99, 1.76, 16.78], [-8.35, 5.52, 18.07], [-9.35, 2.68, 18.24], [0.0, 4.72, 18.49], [-7.67, 1.88, 18.53], [-6.67, 3.3, 19.21], [-6.11, 0.76, 19.32], [0.01, 2.19, 20.05], [-7.67, 4.91, 20.05], [-8.54, 1.4, 20.35], [-9.53, 4.13, 20.52], [-5.82, 2.28, 21.75], [-6.79, 4.97, 21.9], [-7.71, 1.6, 22.24], [-10.18, 4.24, 22.27], [-9.23, 0.14, 22.99], [-8.7, 3.18, 23.09], [-7.49, 4.62, 23.58], [-0.06, 1.74, 23.83], [-6.05, 3.63, 24.01], [-6.81, 0.76, 24.15], [-5.07, 3.18, 36.16], [-3.19, 0.65, 36.24], [-1.71, 5.06, 35.22], [-3.23, 2.57, 35.23], [-4.25, 4.81, 34.81], [-1.14, 3.06, 34.48], [-4.31, 3.03, 33.32], [-2.67, 0.17, 33.31], [-0.98, 4.45, 32.64], [-2.31, 2.28, 32.63], [-3.39, 4.33, 31.75], [-5.33, 5.39, 31.47], [-3.3, 2.4, 30.46], [-1.6, 5.24, 30.47], [-5.11, 1.15, 29.65], [-1.3, 1.77, 29.69], [-2.46, 3.83, 28.94], [-4.46, 4.82, 28.65], [-2.49, 2.02, 27.45], [-0.76, 4.8, 27.5], [-4.2, 0.69, 26.99], [-0.48, 1.35, 27.03], [-1.66, 3.44, 25.97], [-3.63, 4.54, 25.78], [-10.18, 0.4, 36.16], [-8.31, 3.43, 36.24], [-6.83, 2.28, 35.22], [-8.35, 5.35, 35.23], [-9.37, 2.03, 34.81], [-6.25, 0.28, 34.48], [-9.42, 0.25, 33.32], [-7.78, 2.95, 33.31], [-6.1, 1.67, 32.64], [-7.42, 5.06, 32.63], [-8.5, 1.55, 31.75], [-0.22, 2.61, 31.47], [-8.42, 5.2, 30.47], [-6.7, 2.45, 30.44], [-10.22, 3.94, 29.69], [-6.44, 4.55, 29.7], [-7.54, 1.04, 28.89], [-9.51, 2.08, 28.71], [-7.54, 4.7, 27.49], [-5.85, 1.99, 27.4], [-9.34, 3.48, 27.05], [-5.52, 4.1, 26.82], [-7.05, 0.7, 26.06], [-8.96, 1.74, 25.81]], "largest_force_eV_per_A": 0.067}, "notes_on_the_results": {"warnings": ["Alone, the slab of NiS has rearranged, moving an atom of S by 2.0 Å. Its bare levels are that slab's, and the work is measured against it.", "The joined cell is the search's own, and wasn't started again from the lower bare film, so it may not be the lowest. A lower one would have a higher work, and could have another line-up and dipole.", "The comparison with measurements had each search's own bare slabs and joined cell, so it doesn't test a work that is found this way."]}, "run_times": ["structure search with the learned potential PET-MAD and D3 (148 atoms): 422 s on 16 vCPUs (AMD EPYC).", "r²SCAN+rVV10 potentials and edges of a bulk crystal in our DFT code (10 atoms): 14 s on 16 vCPUs (AMD EPYC).", "HSE06 band edges of a bulk crystal in our DFT code (10 atoms): 20 s on 16 vCPUs (AMD EPYC).", "r²SCAN+rVV10 relaxation of a slab in our DFT code, 3 runs (48 to 148 atoms): 160 to 1,931 s each on 16 vCPUs (Intel Xeon).", "r²SCAN+rVV10 single point of a slab in our DFT code (148 atoms): 554 s on 60 vCPUs (AMD EPYC).", "r²SCAN+rVV10 single point of a slab in our DFT code, 2 runs (48 to 100 atoms): 82 to 433 s each on 16 vCPUs (Intel Xeon).", "r²SCAN+rVV10 relaxation of the film that starts from the table's slab in our DFT code (48 atoms): 196 s on 16 vCPUs (Intel Xeon).", "r²SCAN+rVV10 single point of the film that starts from the table's slab in our DFT code (48 atoms): 42 s on 16 vCPUs (Intel Xeon).", "HSE06 band edges of MnTiO₃, at listed points and over the zone, in our DFT code (10 atoms): 72 s on 16 vCPUs (Intel Xeon)."]}